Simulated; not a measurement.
{"material": "P4/mmm FePt(001) on Pnma MoO₃(100)", "family": "metals on semiconductors and insulators", "design": {"substrate": "MoO3", "film": "FePt", "fit": 1}, "method": "One abrupt interface between two stoichiometric slabs in vacuum, at 0 K, with the film strained to the substrate. Indices are on the axes of each space group's standard setting. Each crystal was relaxed beforehand in r²SCAN+rVV10 in VASP. The learned potential PET-MAD ranked its faces and endings, and with D3 chose the arrangement, and but for magnetic metals and some other magnets set the film's thinning and inner displacements and each slab's far face, which DFT holds as they are. r²SCAN+rVV10 in our DFT code (PAW, 480 eV, dipole correction) relaxed up to 6 Å on each side of the interface, and the same atoms of each slab alone, for up to three pairs of endings. The values are those of the pair with the highest work of separation less the cost of its two cuts, which is the potential's less what the bare slabs gain in DFT. Band edges are those of the unstrained bulk crystals in HSE06, plus any spin–orbit shift from r²SCAN in VASP, lined up by the atoms' potentials in each slab's middle, and followed to the interface along any field there.", "check_against_measurements": {"summary": "The barriers were compared with published measurements on 249 pairs, whatever face was measured and with a pair's two barriers related by its measured gap, and were 0.45 eV off for electrons and 0.53 for holes (root mean square), with the largest misses on wide gaps. Their differences between two substrates under one metal beat predicting none, though for electrons only narrowly without the gaps of over 5 eV, but those between two metals on one substrate didn't: they were 0.44 eV off against 0.38, though 70% of those measured at 0.2 eV or more had the right sign. The works were compared with those of 62 pairs, mostly from liquid drops on ceramics or glass and then raised by 28% (the median by which the solid metals' calculated surface energies exceed their liquids' measured surface tensions), and were 0.76 J/m² too high on average, most of all on nitrides, SiC and diamond, and their differences were worse than predicting none (1.04 against 0.54 J/m²). The dipole is unchecked. Where two metals' barriers were calculated to differ by 0.65 eV or more, the measured difference was typically a third of that, so a ranking of metals is the calculation's, and may not hold in real contacts. The 25 electron barriers that were calculated at 0.6 eV or less, with 1.5 eV or more for holes, were 0.5 eV too low on average. About a fifth of the library was added after this comparison: most of its magnets, ordered alloys and semimetals, every crystal of over 24 atoms, and those with Pr, Nd or a noble gas. Eleven electron barriers with those metals, seven of them Cr's, were then 0.77 eV off, or 0.43 without Cr on BN, which was 2.2 eV too low. Three more were stopped unfinished.", "properties": {"electron barrier": {"bar": "missed, with an error in a change of substrate of 0.63 eV, against a bar of 0.40 and 1.31 for predicting no change", "least_change_taken_as_resolved": "0.65 eV"}, "hole barrier": {"bar": "missed, with an error in a change of substrate of 0.80 eV, against a bar of 0.40 and 1.71 for predicting no change", "least_change_taken_as_resolved": "0.8 eV"}}, "failed": {"a barrier's change between two metals on one substrate": "an error of 0.44 eV, against a bar of 0.40 and 0.38 for predicting no change", "work of separation": "an error in a change of 1.04 J/m², against a bar of 0.45 and 0.54 for predicting no change"}}, "known_limit": "Against measurements of liquid metals on crystals with a gap, this method's works of separation did worse than predicting no change. They are those of ideal, clean faces, and can be many times the measured ones, above all on diamond, SiC and nitrides.", "warnings": ["Nothing tests how far the two crystals would react in time, or whether this interface could be grown. Other faces, endings or oxygen contents can give very different values."], "caution": "Some of these results are doubtful; see the notes after them.", "substrate": {"formula": "MoO3", "space_group": "Pnma", "lattice_lengths_A": [13.616, 3.687, 3.901], "face": "(100)", "cells_in_the_ending": 1, "outer_planes_before_relaxing": "O, MoO at 1.8 Å, O at 2.2 Å", "on_the_relaxed_bare_face": "each element's outermost atom lies at a depth of 0.0 Å for O and 1.7 Å for Mo", "hse06_gap_eV": 3.2, "r2scan_rvv10_gap_without_spin_orbit_coupling_eV": 2.25, "spin_orbit_coupling_included": true, "bare_ionisation_energy_eV": 9.57, "bare_electron_affinity_eV": 6.37}, "film": {"formula": "FePt", "space_group": "P4/mmm", "lattice_lengths_A": [2.727, 2.727, 3.709], "face": "(001)", "cells_in_the_ending": 1, "outer_planes_before_relaxing": "Fe, Pt at 1.9 Å", "on_the_relaxed_bare_face": "each element's outermost atom lies at a depth of 0.0 Å for Fe and 1.9 Å for Pt", "note": "The lattice lengths are the unstrained crystal's, and the bare levels the strained film's.", "bare_work_function_eV": 4.58}, "fit": "2 cells of FePt(001) on 1 of MoO₃(100), with [1-10] along [010], in 14.4 Å² and 40 atoms; the film is strained by +1.2% and −4.4% in the plane and +1.8% along its normal", "values": {"electron_barrier_eV": 0.28, "hole_barrier_eV": 2.92, "work_of_separation_J_per_m2": 2.05, "shortest_distance_across_A": 1.97, "interface_dipole_eV": -2.08}, "standard_errors": {"electron_barrier_eV": 0.2, "hole_barrier_eV": 0.2, "interface_dipole_eV": 0.2}, "definitions": {"electron_barrier_eV": "The substrate's conduction edge less the Fermi level.", "hole_barrier_eV": "The Fermi level less the substrate's valence edge.", "work_of_separation_J_per_m2": "The energy to part the interface into two relaxed slabs, with the film still strained.", "shortest_distance_across_A": "The shortest distance between an atom of the substrate and one of the film.", "interface_dipole_eV": "How far joining raises the film's levels against the substrate's, from where a common vacuum level puts them.", "standard_errors": "Rough allowances for tied endings, a field in a slab, charge in r²SCAN's bands or a semimetal's gap on the k-mesh. They aren't statistical, and leave out the method's own error."}, "search": ["the learned potential PET-MAD, with D3's dispersion, relaxed 32 placings of 2 pairs of endings, and has a work of separation of 3.51 J/m² for this one", "MoO₃ ends, before relaxing and in one cell of its face, in O, MoO at 1.8 Å, O at 2.2 Å", "FePt ends, before relaxing and in one cell of its face, in Fe, Pt at 1.9 Å", "the potential has no spin, and was given Cr in place of Fe", "in the search, ferromagnetic FePt kept its bulk's structure throughout"], "other_endings": [], "bonding": "shortest distance across 1.97 Å (Fe–O, the film's atom first); contacts within 1.17 times their covalent radii and 0.7 Å of both atoms' shortest: Fe–O 27.8 per nm² at 1.97–2.19 Å", "structure": {"cell_A": [[3.687, 0.0, 0.0], [0.0, 3.901, 0.0], [0.0, 0.0, 48.0]], "symbols": "O Mo O O O O Mo O O Mo O O O O Mo O O Mo O O O O Mo O Pt Fe Pt Fe Pt Fe Pt Fe Pt Fe Pt Fe Pt Fe Pt Fe", "substrate_atoms": 24, "positions_from_the_learned_potential_A": [[0.92, 0.11, 7.12], [0.92, 0.28, 8.78], [0.92, 2.02, 9.0], [2.76, 3.89, 9.32], [0.92, 0.0, 11.16], [2.76, 1.88, 11.46], [2.76, 3.61, 11.68], [2.77, 3.77, 13.35], [0.92, 1.82, 13.94], [0.92, 1.65, 15.61], [0.92, 3.82, 15.83], [2.77, 1.95, 16.14], [0.92, 1.95, 17.96], [2.77, 0.08, 18.27], [2.77, 2.25, 18.49], [2.77, 2.08, 20.16], [0.92, 0.13, 20.75], [0.91, 0.33, 22.4], [0.91, 2.07, 22.63], [2.75, 0.07, 23.04], [0.87, 0.02, 24.69], [2.51, 1.96, 25.65], [2.77, 3.88, 25.22], [1.9, 0.0, 27.02], [0.06, 1.95, 40.88], [0.06, 3.9, 38.99], [0.06, 1.95, 37.1], [0.06, 3.9, 35.21], [0.06, 1.95, 33.33], [0.06, 3.9, 31.44], [0.06, 1.95, 29.55], [0.06, 3.9, 27.66], [1.9, 3.9, 40.88], [1.9, 1.95, 38.99], [1.9, 3.9, 37.1], [1.9, 1.95, 35.21], [1.9, 3.9, 33.33], [1.9, 1.95, 31.44], [1.9, 3.9, 29.55], [1.9, 1.95, 27.66]], "relaxed_positions_A": [[0.92, 0.11, 7.12], [0.92, 0.28, 8.78], [0.92, 2.02, 9.0], [2.76, 3.89, 9.32], [0.92, 0.0, 11.16], [2.76, 1.88, 11.46], [2.76, 3.61, 11.68], [2.77, 3.77, 13.35], [0.92, 1.82, 13.94], [0.92, 1.65, 15.61], [0.92, 3.82, 15.83], [2.77, 1.95, 16.14], [0.92, 1.95, 17.96], [2.77, 0.08, 18.27], [2.77, 2.25, 18.49], [2.77, 2.08, 20.16], [0.92, 0.13, 20.75], [0.91, 0.33, 22.41], [0.91, 2.07, 22.61], [2.76, 0.06, 23.0], [0.9, 0.06, 24.68], [2.76, 1.97, 25.27], [2.74, 3.83, 25.18], [2.1, -0.0, 27.07], [0.1, 1.93, 41.24], [0.1, 3.88, 39.35], [0.1, 1.93, 37.46], [0.1, 3.88, 35.58], [0.1, 1.93, 33.69], [0.11, 3.89, 31.82], [0.1, 1.93, 29.82], [0.17, 3.88, 27.96], [1.95, 3.88, 41.24], [1.95, 1.93, 39.35], [1.95, 3.88, 37.46], [1.95, 1.93, 35.58], [1.95, 3.88, 33.69], [1.95, 1.93, 31.81], [1.95, 3.89, 30.0], [1.94, 1.93, 28.01]], "largest_force_eV_per_A": 0.067}, "notes_on_the_results": {"warnings": ["The Fermi level has reached r²SCAN's own conduction band, whose carriers hold it back, so the barriers are less sure. The edges are read just behind the relaxed atoms."]}, "run_times": ["structure search with the learned potential PET-MAD and D3 (40 atoms): 81 s on 16 vCPUs (Intel Xeon).", "r²SCAN+rVV10 potentials and edges of a bulk crystal in our DFT code (16 atoms): 6 s on 16 vCPUs (AMD EPYC).", "HSE06 band edges of a bulk crystal in our DFT code (16 atoms): 13 s on 16 vCPUs (Intel Xeon).", "r²SCAN+rVV10 relaxation of a slab in our DFT code, 3 runs (16 to 40 atoms): 17 to 269 s each on 16 vCPUs (AMD EPYC).", "r²SCAN+rVV10 single point of a slab in our DFT code, 3 runs (16 to 40 atoms): 19 to 245 s each on 16 vCPUs (AMD EPYC)."]}